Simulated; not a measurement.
{"formula": "KNa3RuO5", "space_group": "C2/m", "property": "magnetic ordering temperature, exchange couplings and magnons", "method": {"name": "r²SCAN fit to collinear orders' energies, with a classical Monte Carlo", "program": "The DFT code and UppASD 6.0.2", "known_error": "On insulators in our tests, it came within a quarter of the measured ordering temperature for 8 of 17, and was mostly too high."}, "notes": ["The couplings are from the energies of collinear orders, with the relaxed crystal held. 16 runs were made, in cells of up to 40 atoms. The k-meshes have 16 to 30 points.", "The magnons are from linear spin-wave theory without anisotropy.", "The Curie–Weiss temperature is much rougher than an ordering temperature, and can have the wrong sign where couplings compete.", "A coupling's neighbours are the number of such pairs that an atom of its first site has, on average.", "With the same couplings, quantum spins S would have mean-field and Curie–Weiss temperatures (S + 1)/S times as large as these classical ones.", "The remaining notes are on the crystal's structure and ground state.", "r²SCAN can choose the wrong magnetic order, or give one to a crystal that really has none."], "caution": "The crystal's structure or ground state is in some doubt; see the notes after the results.", "structure": {"cell": {"a": 8.931, "b": 7.393, "c": 9.002, "beta": 104}, "sites": [["K", "4g", 0, 0.2492, 0], ["Na", "4i", 0.31, 0, 0.2248], ["Na", "8j", 0.0962, 0.2441, 0.3849], ["Ru", "4i", 0.1915, 0, 0.7587], ["O", "4i", 0.025, 0, 0.238], ["O", "4i", 0.2452, 0, 0.9631], ["O", "4i", 0.4074, 0, 0.7523], ["O", "8j", 0.1645, 0.215, 0.6556]], "relaxed_in": "r²SCAN", "starting_structure": "a guess, made by putting other elements into another crystal's structure, and relaxing or resizing it with learned potentials"}, "values": {"neel_temperature_K": 36, "mean_field_temperature_K": 55, "curie_weiss_temperature_K": -61, "model_keeps_the_order": true, "magnon_bandwidth_meV": 16, "fastest_magnon_speed_km_per_s": 10, "slowest_magnon_speed_km_per_s": 2.4, "mean_spins_with_what_they_induce_μB": {"Ru": 2.0}, "chief_couplings": [{"pair": "Ru–Ru", "distance_Å": 5.07, "neighbours": 1, "spins": "opposed", "J_meV": 0.09}, {"pair": "Ru–Ru", "distance_Å": 5.61, "neighbours": 2, "spins": "parallel", "J_meV": -0.51}, {"pair": "Ru–Ru", "distance_Å": 5.8, "neighbours": 4, "spins": "opposed", "J_meV": -2.73}, {"pair": "Ru–Ru", "distance_Å": 6.14, "neighbours": 1, "spins": "opposed", "J_meV": -2.07}, {"pair": "Ru–Ru", "distance_Å": 6.14, "neighbours": 1, "spins": "opposed", "J_meV": -2.03}, {"pair": "Ru–Ru", "distance_Å": 6.23, "neighbours": 2, "spins": "parallel", "J_meV": 0.17}, {"pair": "Ru–Ru", "distance_Å": 7.39, "neighbours": 2, "spins": "parallel", "J_meV": -0.05}]}, "ground_state": {"method": "r²SCAN", "program": "dft", "energy_above_hull_meV_per_atom": 0, "magnetic_order": "antiferromagnetic"}, "notes_on_the_results": {"notes": ["They are fitted to E = −Σ J e·e over pairs of unit vectors, so a positive J favours parallel spins. There are 7 couplings, out to 7.4 Å, which take in those of longer bonds. The fit misses the energies by 0.01 meV per spin, where those energies span 15 meV per spin.", "All of one atom's couplings add up to: Ru +14.1 meV. In such a sum each counts as positive where it favours this order. In the model, parallel spins lie 15 meV per spin above this order, with the structure held.", "In the model this order is stable against every small turn, so no spiral, canting or other order lies lower.", "The remaining notes are on the crystal's structure and ground state.", "Without a U, the gap in r²SCAN of a compound with moments on an open d shell can be several times too narrow.", "The ground state leaves out spin–orbit coupling, which is strong on Ru, and can change or remove the moments, and with them the order and any gap."]}, "run_times": {"this_property": ["r²SCAN single point, 14 runs (40 atoms, spin-polarised): from 12 s (16 k-points) to 25 s (3×3×3 k-mesh) on 16 vCPUs (Intel Xeon), summing to 4.6 min.", "r²SCAN single point, 2 runs (20 atoms, 30 k-points, spin-polarised): 26 to 56 s each on 4 vCPUs (Intel Xeon).", "UppASD, classical Heisenberg Monte Carlo temperature scan with the model's ground state and spin waves (4 spins and 26 couplings per cell, supercells of some thousands of spins): 25 s on 16 vCPUs (AMD EPYC).", "Together these used 86 vCPU-minutes."]}}